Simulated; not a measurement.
{"material": "Pbam Ti₉Se₂(100) on R-3m KDyS₂(0001)", "family": "metals on semiconductors and insulators", "design": {"substrate": "KDyS2", "film": "Ti9Se2", "fit": 1}, "method": "One abrupt interface between two stoichiometric slabs in vacuum, at 0 K, with the film strained to the substrate. Indices are on the axes of each space group's standard setting. Each crystal was relaxed beforehand in r²SCAN+rVV10 in VASP. The learned potential PET-MAD ranked its faces and endings, and with D3 chose the arrangement, and but for magnetic metals and some other magnets set the film's thinning and inner displacements and each slab's far face, which DFT holds as they are. r²SCAN+rVV10 in our DFT code (PAW, 480 eV, dipole correction) relaxed up to 6 Å on each side of the interface, and the same atoms of each slab alone, for up to three pairs of endings. The values are those of the pair with the highest work of separation less the cost of its two cuts, which is the potential's less what the bare slabs gain in DFT. Band edges are those of the unstrained bulk crystals in HSE06, plus any spin–orbit shift from r²SCAN in VASP, lined up by the atoms' potentials in each slab's middle, and followed to the interface along any field there.", "check_against_measurements": {"summary": "The barriers were compared with published measurements on 249 pairs, whatever face was measured and with a pair's two barriers related by its measured gap, and were 0.45 eV off for electrons and 0.53 for holes (root mean square), with the largest misses on wide gaps. Their differences between two substrates under one metal beat predicting none, though for electrons only narrowly without the gaps of over 5 eV, but those between two metals on one substrate didn't: they were 0.44 eV off against 0.38, though 70% of those measured at 0.2 eV or more had the right sign. The works were compared with those of 62 pairs, mostly from liquid drops on ceramics or glass and then raised by 28% (the median by which the solid metals' calculated surface energies exceed their liquids' measured surface tensions), and were 0.76 J/m² too high on average, most of all on nitrides, SiC and diamond, and their differences were worse than predicting none (1.04 against 0.54 J/m²). The dipole is unchecked. Where two metals' barriers were calculated to differ by 0.65 eV or more, the measured difference was typically a third of that, so a ranking of metals is the calculation's, and may not hold in real contacts. The 25 electron barriers that were calculated at 0.6 eV or less, with 1.5 eV or more for holes, were 0.5 eV too low on average. About a fifth of the library was added after this comparison: most of its magnets, ordered alloys and semimetals, every crystal of over 24 atoms, and those with Pr, Nd or a noble gas. Eleven electron barriers with those metals, seven of them Cr's, were then 0.77 eV off, or 0.43 without Cr on BN, which was 2.2 eV too low. Three more were stopped unfinished.", "properties": {"electron barrier": {"bar": "missed, with an error in a change of substrate of 0.63 eV, against a bar of 0.40 and 1.31 for predicting no change", "least_change_taken_as_resolved": "0.65 eV"}, "hole barrier": {"bar": "missed, with an error in a change of substrate of 0.80 eV, against a bar of 0.40 and 1.71 for predicting no change", "least_change_taken_as_resolved": "0.8 eV"}}, "failed": {"a barrier's change between two metals on one substrate": "an error of 0.44 eV, against a bar of 0.40 and 0.38 for predicting no change", "work of separation": "an error in a change of 1.04 J/m², against a bar of 0.45 and 0.54 for predicting no change"}}, "known_limit": "Against measurements of liquid metals on crystals with a gap, this method's works of separation did worse than predicting no change. They are those of ideal, clean faces, and can be many times the measured ones, above all on diamond, SiC and nitrides. Where our DFT code holds a lanthanide's 4f shell in the core, it uses pslibrary's PAW files with an added f projector. That projector was set by agreement with VASP, so a repeat in VASP isn't wholly independent.", "warnings": ["The 4f electrons of Dy are held in the core, as for a trivalent atom, by pslibrary's PAW files with an added f projector that was set by agreement with VASP.", "Nothing tests how far the two crystals would react in time, or whether this interface could be grown. Other faces, endings or oxygen contents can give very different values."], "caution": "Some of these results are doubtful; see the notes after them.", "substrate": {"formula": "KDyS2", "space_group": "R-3m", "lattice_lengths_A": [4.018, 4.018, 21.822], "face": "(0001)", "cells_in_the_ending": 2, "outer_planes_before_relaxing": "K, S₂ at 2.2 Å", "on_the_relaxed_bare_face": "each element's outermost atom lies at a depth of 0.0 Å for K, 1.8 Å for S and 3.3 Å for Dy", "hse06_gap_eV": 3.16, "r2scan_rvv10_gap_without_spin_orbit_coupling_eV": 2.63, "spin_orbit_coupling_included": true, "bare_ionisation_energy_eV": 2.36, "bare_electron_affinity_eV": -0.8}, "film": {"formula": "Ti9Se2", "space_group": "Pbam", "lattice_lengths_A": [6.796, 15.381, 3.469], "face": "(100)", "cells_in_the_ending": 1, "outer_planes_before_relaxing": "Ti, Ti at 0.4 Å, Ti₂ at 1.2 Å, TiSe₂ at 1.9 Å (the cut goes through a plane of Ti₂, and leaves it partly filled, with Ti)", "on_the_relaxed_bare_face": "each element's outermost atom lies at a depth of 0.0 Å for Ti and 1.5 Å for Se", "note": "The lattice lengths are the unstrained crystal's, and the bare levels the strained film's.", "bare_work_function_eV": 3.4}, "fit": "2 cells of Ti₉Se₂(100) on 8 of KDyS₂(0001), with [001] along [1-100], in 111.9 Å² and 184 atoms; the film is strained by +4.5% and +0.3% in the plane and −1.8% along its normal", "values": {"electron_barrier_eV": 0.04, "hole_barrier_eV": 3.12, "work_of_separation_J_per_m2": 0.69, "shortest_distance_across_A": 2.47, "interface_dipole_eV": 4.16}, "standard_errors": {"electron_barrier_eV": 0.12, "hole_barrier_eV": 0.12, "interface_dipole_eV": 0.12}, "definitions": {"electron_barrier_eV": "The substrate's conduction edge less the Fermi level.", "hole_barrier_eV": "The Fermi level less the substrate's valence edge.", "work_of_separation_J_per_m2": "The energy to part the interface into two relaxed slabs, with the film still strained.", "shortest_distance_across_A": "The shortest distance between an atom of the substrate and one of the film.", "interface_dipole_eV": "How far joining raises the film's levels against the substrate's, from where a common vacuum level puts them.", "standard_errors": "Rough allowances for tied endings, a field in a slab, charge in r²SCAN's bands or a semimetal's gap on the k-mesh. They aren't statistical, and leave out the method's own error."}, "search": ["the learned potential PET-MAD, with D3's dispersion, relaxed 48 placings of 3 pairs of endings, and has a work of separation of 0.85 J/m² for this one", "KDyS₂(0001) is made neutral by a partly filled outer plane, and ends, before relaxing and in 2 cells of its face, in K, S₂ at 2.2 Å", "Ti₉Se₂ ends, before relaxing and in one cell of its face, in Ti, Ti at 0.4 Å, Ti₂ at 1.2 Å, TiSe₂ at 1.9 Å (the cut goes through a plane of Ti₂, and leaves it partly filled, with Ti)", "the potential has no spin, and was given Y in place of Dy"], "other_endings": ["in the same DFT with Ti₉Se₂ ending in Ti, TiSe₂ at 0.7 Å, Ti₂ at 1.4 Å, Ti₂ at 2.2 Å (the cut goes through a plane of Ti₂, and leaves it partly filled, with Ti), which ranks 0.34 J/m² behind: electron barrier 1.25 eV, hole barrier 1.91 eV, dipole +3.42 eV and work of separation 0.39 J/m², with a bare work function of 3.87 eV for Ti₉Se₂ and Ti–S nearest across (its joined cell's furthest atom, of S, moved 1.86 Å; less sure, for a field in a slab, a rearranged joined cell and the start of a reaction or of mixing)", "1 more pair of endings gave no result in DFT"], "bonding": "shortest distance across 2.47 Å (Ti–S, the film's atom first); contacts within 1.17 times their covalent radii and 0.7 Å of both atoms' shortest: Ti–S 4.5 per nm² at 2.47–2.74 Å, Ti–K 6.3 per nm² at 3.05–3.66 Å, Se–K 6.3 per nm² at 3.07–3.75 Å", "structure": {"cell_A": [[-6.028, -3.48, 0.0], [8.037, -13.92, 0.0], [0.0, 0.0, 50.4]], "symbols": "K S S Dy Dy S S K K S S Dy Dy S S K K S S Dy Dy S S K K S S Dy Dy S S K K S S Dy Dy S S K K S S Dy Dy S S K K S S Dy Dy S S K K S S Dy Dy S S K K S S Dy Dy S S K K S S Dy Dy S S K K S S Dy Dy S S K K S S Dy Dy S S K Ti Ti Ti Ti Se Ti Se Ti Ti Ti Ti Ti Ti Ti Ti Se Ti Se Ti Ti Ti Ti Ti Ti Ti Ti Se Ti Se Ti Ti Ti Ti Ti Ti Ti Ti Se Ti Se Ti Ti Ti Ti Ti Ti Ti Ti Se Ti Se Ti Ti Ti Ti Ti Ti Ti Ti Se Ti Se Ti Ti Ti Ti Ti Ti Ti Ti Se Ti Se Ti Ti Ti Ti Ti Ti Ti Ti Se Ti Se Ti Ti Ti Ti", "substrate_atoms": 96, "positions_from_the_learned_potential_A": [[1.98, -10.46, 7.42], [0.0, -11.6, 9.3], [2.0, -8.12, 9.26], [4.03, -9.27, 10.74], [-0.02, -9.29, 10.79], [2.02, -10.43, 12.26], [4.0, -6.97, 12.26], [2.01, -8.12, 14.39], [0.0, -11.6, 14.39], [0.0, -9.28, 16.55], [4.02, -9.28, 16.55], [4.02, -6.96, 18.03], [2.01, -10.44, 18.03], [2.01, -8.12, 19.51], [0.0, -11.6, 19.51], [4.02, -9.28, 21.67], [0.0, -9.28, 21.67], [1.97, -10.37, 23.86], [-2.02, -10.35, 23.97], [-0.01, -11.6, 25.32], [2.06, -8.14, 25.44], [4.11, -9.34, 26.79], [0.05, -9.37, 27.04], [2.32, -10.64, 28.71], [-0.03, -6.98, 7.42], [-2.01, -8.12, 9.3], [-0.01, -4.64, 9.26], [2.02, -5.79, 10.74], [-2.03, -5.81, 10.79], [0.01, -6.95, 12.26], [1.99, -3.49, 12.26], [0.0, -4.64, 14.39], [-2.01, -8.12, 14.39], [-2.01, -5.8, 16.55], [2.01, -5.8, 16.55], [2.01, -3.48, 18.03], [0.0, -6.96, 18.03], [0.0, -4.64, 19.51], [-2.01, -8.12, 19.51], [2.01, -5.8, 21.67], [-2.01, -5.8, 21.67], [-0.02, -6.94, 24.09], [-3.89, -7.0, 24.03], [-1.93, -8.15, 25.62], [0.16, -4.59, 25.46], [2.04, -5.87, 26.99], [-1.83, -6.23, 27.87], [0.2, -14.03, 28.72], [-2.04, -3.5, 7.42], [-4.01, -4.64, 9.3], [6.02, -15.08, 9.26], [0.01, -2.31, 10.74], [4.0, -16.25, 10.79], [-1.99, -3.47, 12.26], [8.02, -13.93, 12.26], [-2.01, -1.16, 14.39], [-4.02, -4.64, 14.39], [-4.02, -2.32, 16.55], [-0.0, -2.32, 16.55], [-0.0, -0.0, 18.03], [-2.01, -3.48, 18.03], [-2.01, -1.16, 19.51], [-4.02, -4.64, 19.51], [0.0, -2.32, 21.67], [-4.02, -2.32, 21.67], [-1.94, -3.62, 23.96], [-0.02, -0.02, 23.72], [-4.16, -4.57, 25.25], [6.01, -15.08, 25.24], [0.04, -2.24, 26.75], [3.93, -16.19, 26.64], [-2.12, -3.24, 28.44], [3.99, -13.94, 7.42], [2.01, -15.08, 9.3], [4.01, -11.6, 9.26], [6.04, -12.75, 10.74], [1.99, -12.77, 10.79], [4.03, -13.91, 12.26], [6.01, -10.45, 12.26], [4.02, -11.6, 14.39], [2.01, -15.08, 14.39], [2.01, -12.76, 16.55], [6.03, -12.76, 16.55], [6.03, -10.44, 18.03], [4.02, -13.92, 18.03], [4.02, -11.6, 19.51], [2.01, -15.08, 19.51], [6.03, -12.76, 21.67], [2.01, -12.76, 21.67], [4.02, -13.93, 23.73], [-0.02, -13.87, 23.75], [1.97, -15.07, 25.19], [4.04, -11.6, 25.21], [6.01, -12.78, 26.68], [2.05, -12.8, 26.68], [3.99, -13.98, 28.74], [3.02, -14.86, 42.98], [3.43, -12.11, 42.37], [1.55, -8.84, 41.82], [-3.6, -3.4, 41.74], [1.0, -11.36, 41.52], [4.85, -14.54, 41.12], [-2.28, -5.68, 41.15], [2.27, -13.56, 40.53], [0.21, -6.51, 40.66], [-1.49, -3.56, 39.76], [-0.16, -9.35, 39.9], [3.84, -16.28, 39.31], [2.55, -10.57, 39.46], [4.23, -13.49, 38.59], [-1.79, -6.54, 38.62], [1.77, -12.71, 38.07], [0.85, -7.64, 38.04], [-3.08, -4.28, 37.77], [0.5, -10.48, 37.37], [-2.53, -1.74, 37.22], [-0.83, -4.72, 36.48], [2.9, -14.67, 36.51], [-1.12, -7.71, 36.09], [3.18, -11.68, 36.12], [1.49, -8.7, 35.38], [-3.52, -3.51, 35.23], [0.94, -11.22, 34.84], [4.77, -14.64, 34.58], [-2.24, -5.75, 34.51], [2.23, -13.44, 33.97], [0.22, -6.55, 33.95], [-1.42, -3.67, 33.11], [-0.16, -9.31, 33.3], [3.77, -16.33, 32.65], [2.52, -10.51, 32.83], [4.25, -13.43, 32.05], [-1.74, -6.55, 31.99], [1.76, -12.64, 31.41], [0.86, -7.73, 31.25], [-3.06, -4.36, 31.12], [0.19, -10.49, 30.94], [-2.06, -1.74, 31.26], [-0.39, -5.52, 29.97], [-0.87, -8.25, 29.14], [6.03, -13.12, 42.98], [0.42, -13.85, 42.37], [-1.47, -10.58, 41.82], [-0.59, -1.66, 41.74], [4.01, -9.62, 41.52], [1.83, -16.28, 41.12], [0.74, -3.94, 41.15], [5.28, -11.82, 40.53], [-2.8, -8.25, 40.66], [-4.51, -5.3, 39.76], [2.85, -7.61, 39.9], [6.86, -14.54, 39.31], [-0.46, -12.31, 39.46], [1.22, -15.23, 38.59], [1.23, -4.8, 38.62], [4.79, -10.97, 38.07], [-2.16, -9.38, 38.04], [-0.07, -2.54, 37.77], [3.51, -8.74, 37.37], [-5.54, -3.48, 37.22], [-3.85, -6.46, 36.48], [5.91, -12.93, 36.51], [1.9, -5.97, 36.09], [0.17, -13.42, 36.12], [-1.52, -10.44, 35.38], [-0.51, -1.77, 35.23], [3.93, -9.48, 34.82], [1.93, -16.16, 34.69], [0.79, -4.03, 34.49], [5.23, -11.73, 33.99], [-2.77, -8.26, 33.98], [-4.52, -5.4, 33.03], [2.86, -7.51, 33.21], [6.9, -14.2, 32.99], [-0.45, -12.3, 32.88], [1.23, -15.19, 31.98], [1.37, -4.98, 31.98], [4.74, -10.9, 31.46], [-2.11, -9.12, 31.39], [0.16, -2.98, 30.82], [3.68, -8.48, 30.84], [-5.67, -3.81, 30.8], [-3.4, -6.91, 29.92], [2.25, -6.21, 29.42]], "relaxed_positions_A": [[1.98, -10.46, 7.42], [0.0, -11.6, 9.3], [2.0, -8.12, 9.26], [4.03, -9.27, 10.74], [-0.02, -9.29, 10.79], [2.02, -10.43, 12.26], [4.0, -6.97, 12.26], [2.01, -8.12, 14.39], [0.0, -11.6, 14.39], [0.0, -9.28, 16.55], [4.02, -9.28, 16.55], [4.02, -6.96, 18.03], [2.01, -10.44, 18.03], [2.01, -8.12, 19.51], [0.0, -11.6, 19.51], [4.02, -9.28, 21.67], [0.0, -9.28, 21.67], [1.98, -10.39, 23.81], [-2.02, -10.36, 23.93], [-0.01, -11.58, 25.29], [2.05, -8.14, 25.39], [4.11, -9.34, 26.74], [0.05, -9.36, 26.95], [2.3, -10.62, 28.66], [-0.03, -6.98, 7.42], [-2.01, -8.12, 9.3], [-0.01, -4.64, 9.26], [2.02, -5.79, 10.74], [-2.03, -5.81, 10.79], [0.01, -6.95, 12.26], [1.99, -3.49, 12.26], [0.0, -4.64, 14.39], [-2.01, -8.12, 14.39], [-2.01, -5.8, 16.55], [2.01, -5.8, 16.55], [2.01, -3.48, 18.03], [0.0, -6.96, 18.03], [0.0, -4.64, 19.51], [-2.01, -8.12, 19.51], [2.01, -5.8, 21.67], [-2.01, -5.8, 21.67], [-0.03, -6.93, 24.04], [-3.94, -7.01, 24.03], [-1.94, -8.14, 25.58], [0.13, -4.63, 25.51], [2.06, -5.9, 26.93], [-1.77, -6.18, 27.74], [0.22, -14.01, 28.71], [-2.04, -3.5, 7.42], [-4.01, -4.64, 9.3], [6.02, -15.08, 9.26], [0.01, -2.31, 10.74], [4.0, -16.25, 10.79], [-1.99, -3.47, 12.26], [8.02, -13.93, 12.26], [-2.01, -1.16, 14.39], [-4.02, -4.64, 14.39], [-4.02, -2.32, 16.55], [0.0, -2.32, 16.55], [0.0, 0.0, 18.03], [-2.01, -3.48, 18.03], [-2.01, -1.16, 19.51], [-4.02, -4.64, 19.51], [0.0, -2.32, 21.67], [-4.02, -2.32, 21.67], [-1.95, -3.62, 23.96], [0.0, -0.04, 23.72], [-4.16, -4.58, 25.25], [6.01, -15.09, 25.24], [0.03, -2.24, 26.77], [3.94, -16.19, 26.62], [-2.13, -3.19, 28.48], [3.99, -13.94, 7.42], [2.01, -15.08, 9.3], [4.01, -11.6, 9.26], [6.04, -12.75, 10.74], [1.99, -12.77, 10.79], [4.03, -13.91, 12.26], [6.01, -10.45, 12.26], [4.02, -11.6, 14.39], [2.01, -15.08, 14.39], [2.01, -12.76, 16.55], [6.03, -12.76, 16.55], [6.03, -10.44, 18.03], [4.02, -13.92, 18.03], [4.02, -11.6, 19.51], [2.01, -15.08, 19.51], [6.03, -12.76, 21.67], [2.01, -12.76, 21.67], [4.03, -13.94, 23.72], [-0.01, -13.87, 23.73], [1.97, -15.06, 25.17], [4.05, -11.59, 25.18], [6.03, -12.76, 26.63], [2.05, -12.79, 26.64], [4.04, -13.93, 28.7], [3.0, -14.87, 43.0], [3.42, -12.11, 42.4], [1.53, -8.85, 41.85], [-3.61, -3.41, 41.77], [0.99, -11.37, 41.55], [4.84, -14.55, 41.15], [-2.29, -5.69, 41.17], [2.26, -13.57, 40.55], [0.2, -6.52, 40.68], [-1.5, -3.57, 39.78], [-0.17, -9.36, 39.93], [3.83, -16.29, 39.33], [2.54, -10.58, 39.48], [4.22, -13.5, 38.61], [-1.8, -6.55, 38.64], [1.76, -12.72, 38.09], [0.84, -7.64, 38.06], [-3.09, -4.29, 37.79], [0.49, -10.49, 37.39], [-2.54, -1.75, 37.25], [-0.85, -4.73, 36.51], [2.88, -14.68, 36.54], [-1.13, -7.72, 36.11], [3.17, -11.69, 36.14], [1.48, -8.71, 35.4], [-3.53, -3.52, 35.26], [0.93, -11.24, 34.84], [4.8, -14.59, 34.56], [-2.26, -5.76, 34.51], [2.28, -13.43, 34.0], [0.19, -6.56, 33.89], [-1.43, -3.65, 33.13], [-0.14, -9.31, 33.31], [3.71, -16.32, 32.72], [2.49, -10.46, 32.79], [4.3, -13.43, 32.04], [-1.78, -6.57, 31.93], [1.77, -12.65, 31.4], [0.86, -7.77, 31.17], [-3.11, -4.37, 31.13], [0.25, -10.42, 30.9], [-2.19, -1.77, 31.3], [-0.41, -5.52, 29.94], [-0.92, -8.25, 29.09], [6.02, -13.13, 43.0], [0.41, -13.85, 42.4], [-1.48, -10.59, 41.85], [-0.6, -1.67, 41.77], [4.0, -9.63, 41.55], [1.82, -16.29, 41.15], [0.73, -3.95, 41.17], [5.27, -11.83, 40.55], [-2.81, -8.26, 40.68], [-4.52, -5.31, 39.78], [2.84, -7.62, 39.93], [6.85, -14.55, 39.33], [-0.48, -12.32, 39.48], [1.21, -15.24, 38.61], [1.22, -4.81, 38.64], [4.77, -10.98, 38.09], [-2.17, -9.38, 38.06], [-0.08, -2.55, 37.79], [3.5, -8.75, 37.39], [-5.55, -3.49, 37.25], [-3.86, -6.47, 36.51], [5.9, -12.94, 36.54], [1.88, -5.98, 36.11], [0.16, -13.43, 36.14], [-1.54, -10.45, 35.4], [-0.52, -1.78, 35.26], [3.92, -9.48, 34.82], [1.85, -16.03, 34.71], [0.78, -4.06, 34.51], [5.21, -11.74, 34.02], [-2.78, -8.28, 33.96], [-4.54, -5.44, 33.07], [2.78, -7.51, 33.2], [7.06, -14.22, 33.03], [-0.49, -12.23, 32.83], [1.19, -15.2, 32.03], [1.41, -5.01, 31.92], [4.72, -10.86, 31.43], [-2.05, -9.24, 31.49], [0.13, -2.97, 30.9], [3.6, -8.48, 30.82], [-5.81, -3.83, 30.79], [-3.4, -6.94, 29.81], [2.26, -6.18, 29.38]], "largest_force_eV_per_A": 0.066}, "notes_on_the_results": {"warnings": ["The slab of KDyS₂ carries a field, by which its levels are put 0.80 eV lower at the interface than in its middle. The values are less sure for that.", "KDyS₂'s bare levels, and so the dipole, are those of its partly filled plane, and may be far from a real surface's. So may the line-up, where the crystals hardly bond.", "The joined cell has rearranged, moving an atom of K in KDyS₂ by 7.2 Å, and another search could end elsewhere."]}, "run_times": ["structure search with the learned potential PET-MAD and D3 (184 atoms): 527 s on 16 vCPUs (Intel Xeon).", "r²SCAN+rVV10 potentials and edges of a bulk crystal in our DFT code (4 atoms): 7 s on 16 vCPUs (AMD EPYC).", "HSE06 band edges of a bulk crystal in our DFT code (4 atoms): 57 s on 16 vCPUs (AMD EPYC).", "r²SCAN+rVV10 relaxation of a slab in our DFT code, 4 runs (184 atoms): 11,030 to 15,912 s each on 16 vCPUs (Intel Xeon).", "r²SCAN+rVV10 single point of a slab in our DFT code, 2 runs (184 atoms): 3,777 to 5,501 s each on 60 vCPUs (AMD EPYC, Intel Xeon).", "r²SCAN+rVV10 relaxation of a slab in our DFT code, 5 runs (88 to 184 atoms): 166 to 3,680 s each on 16 vCPUs (AMD EPYC, Intel Xeon).", "r²SCAN+rVV10 single point of a slab in our DFT code, 4 runs (88 to 96 atoms): 122 to 266 s each on 16 vCPUs (AMD EPYC, Intel Xeon).", "r²SCAN+rVV10 relaxation of a slab in our DFT code (184 atoms): 12,686 s on 16 vCPUs (Intel Xeon)."]}